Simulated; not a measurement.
{"reaction": "Ir(Me-amd)(CO) + CH3CH2I → Ir(Me-amd)(C2H5)I(CO)", "what": "Oxidative addition in the gas: the metal inserts into the C–I bond of CH3CH2I.", "abbreviations": {"Me-amd": "N,N'-dimethylacetamidinate, C4H9N2"}, "about": "One reaction of two uncharged molecules in the gas. The first is a precursor for atomic layer or chemical vapour deposition, a fragment of one or the product of its earlier exchanges, and the other a co-reactant, etchant, by-product or radical that it may meet. Such reactions run where doses overlap, and are only analogues of those on a surface. The reaction was listed by rule, so the same pair may react faster in another way, and its molecules may never have been made. Each is taken as a monomer, though some, such as BH3 and many of Al's, dimerise. Formulas show which atoms are joined, and no multiple bonds.", "method": {"program": "PySCF 2.15.1, in Gaussian basis sets with density fitting. Elements beyond Kr have scalar-relativistic core potentials, and lighter ones no relativity.", "search": "The learned potential OrbMol-v2 searched each molecule's shapes, conformers and spins. It sought the path from random guesses with the bonds half made, and by drawing the free molecules together, and followed each saddle down on both sides. Isomers of one complex are taken to interconvert freely.", "structures": "The lowest few forms of each molecule and the lowest path's saddles were relaxed in ωB97X-D3(BJ), in def2-TZVP with def2-SVP on C and H. So were that path's intermediates, and the reactants' complex and the deepest one where the potential binds them by over 34 kJ/mol, in one whole spin. That functional also gave the harmonic vibrations (by finite differences), the dipoles, the Mayer bond orders and the Hirshfeld charges, whose free atoms are spherical, spin-restricted Hartree–Fock ones.", "energies": "Single points on those structures in def2-TZVPD, with no counterpoise correction. ωB97M-V is the main method, and each molecule has the spin that is lowest in it. Open shells are unrestricted, and so is a singlet saddle, pair's complex or molecule with a partly filled d shell, where ωB97X-D3(BJ) finds that lower. Those states were tested for stability only in that functional, from which the others start. The d⁰ molecules of Cr, Ru and Os were tested too, unless a doubt says otherwise, but are taken as open shells only where all four functionals prefer that by 8 kJ/mol or more, since exact exchange favours it. Other singlet molecules are restricted and untested. r²SCAN has no exact exchange, and usually puts barriers too low. Spin–orbit coupling is left out, but for the levels of free O, OH and halogen atoms, which are from separate first-order PBE0 runs in our DFT code.", "thermal_terms": "Ideal gases at 1 bar, of rigid rotors with unscaled harmonic vibrations, each in one conformer. The entropy of modes under about 100 cm⁻¹ is damped by Grimme's formula. All the methods share these terms.", "rates": "Transition-state theory from the free reactants over each saddle, with Eckart's tunnelling. That is in series with their meeting, as hard spheres 5 Å across, and with the products' parting, by detailed balance with such a meeting (or for a single product, with its falling apart at kT/h). They're forward rates, in the limit of high pressure, with any complex in a steady state. An error of 10 kJ/mol changes one eightfold at 300 °C. The shared entropies' error can be tenfold too, and isn't in the spread."}, "known_errors": ["Against measurements on small molecules, ωB97M-V missed three of our five marks. Its reaction enthalpies are off by 7 kJ/mol on average (8%) in 27 cases with no transition metal, which passed, and by 20 (24%) in 14 with one, which missed. Its 16 rates of abstraction are off threefold on average, which passed. Its 12 other rates are off twentyfold, and their changes between like cases by 106%, which missed. The worst are its only two of transition metals: Ti(NMe2)4 with NH3 is ten million times too slow, for no known reason, and Fe(CO)4 with H2, which changes spin, 20,000 times too fast. Its 20 activation energies are off by 7 kJ/mol (42%), which missed. In that order CCSD(T), which lacks that Ti case, is off by 6%, 16%, elevenfold, eightfold and 21%. Four more cases have no calculated rate. Nearly all the rates are of silanes and germanes, and none is of Mo, W, Ru, Rh or Ir, nor of an exchange between centres, a silylation, an addition to an oxo or a transfer of O.", "In 47 random cases with a rate, most of them small, a separate search from other random starts gave one over ten times higher in 1 (2%), by 300,000 times, and over ten times lower in 2.", "DFT refines only the potential's lowest saddle for a stage, unless that fails. "], "molecules": {"Ir(Me-amd)(CO)": {"spin": "singlet", "charges_e": ["Ir +0.06"], "dipole_D": 4.71, "symmetry_number": 1}, "CH3CH2I": {"spin": "singlet", "reacting_bonds": ["C–I 2.13 Å, order 1.03"], "charges_e": ["C -0.08"], "dipole_D": 1.91, "symmetry_number": 1}, "Ir(Me-amd)(C2H5)I(CO)": {"spin": "singlet", "reacting_bonds": ["Ir–C 2.06 Å, order 1.00", "Ir–I 2.60 Å, order 0.84"], "charges_e": ["Ir +0.24"], "dipole_D": 7.06, "symmetry_number": 1}}, "the_parted_bond_in_the_product": "C–I 3.54 Å, order 0.03", "reaction_enthalpy_at_298_K_kJ_mol": {"ωB97M-V": -241.8, "PW6B95-D3(BJ)": -236.7, "PBE0-D3(BJ)": -246.9, "r²SCAN-D4": -254.3, "range": "17.6 kJ/mol, 7% of their mean size", "signs": "agree"}, "of_which_zero_point_kJ_mol": 5.0, "reaction_entropy_at_298_K_J_mol_K": -193.9, "ωB97M-V_reaction_free_energy_at_1_bar_kJ_mol": {"100 °C": -168.8, "200 °C": -148.7, "300 °C": -128.6, "400 °C": -108.7}, "paths": [{"whole_spin": "singlet", "tries": 176, "path": "The lowest found. A lower one may exist.", "stages": [{"saddle_between": "the reactants' complex and the product, by descents in DFT", "imaginary_mode_cm-1": "343i", "enthalpy_over_the_free_reactants_at_298_K_kJ_mol": {"ωB97M-V": -50.0, "PW6B95-D3(BJ)": -58.3, "PBE0-D3(BJ)": -65.0, "r²SCAN-D4": -72.2, "range": "22.2 kJ/mol, 36% of their mean size", "signs": "agree"}, "of_which_zero_point_kJ_mol": -0.8, "entropy_at_298_K_J_mol_K": -191.8, "parting": ["C–I 2.36 Å, order 0.75"], "forming": ["Ir–C 2.60 Å, order 0.27", "Ir–I 2.60 Å, order 0.62"], "charge_on_the_first_reactants_atoms_e": -0.15, "structure_Å": "Ir 0.00 0.00 0.00; C 3.21 0.24 -0.13; H 4.08 0.06 0.52; H 3.37 -0.28 -1.09; H 3.16 1.32 -0.34; N 1.97 -0.16 0.50; C 1.80 -1.18 1.32; C 2.87 -2.06 1.89; H 2.89 -3.02 1.35; H 2.66 -2.28 2.95; H 3.86 -1.60 1.82; N 0.50 -1.35 1.54; C -0.06 -2.50 2.22; H -1.15 -2.39 2.25; H 0.30 -2.58 3.26; H 0.16 -3.45 1.70; C 0.01 1.23 -1.35; O 0.03 2.01 -2.20; C -2.73 2.15 0.74; H -3.75 2.00 0.38; H -2.13 2.59 -0.08; H -2.75 2.88 1.57; C -2.11 0.88 1.25; H -2.71 0.33 1.98; H -1.10 1.03 1.67; I -2.46 -0.75 -0.42"}], "lowest_complexes_found": [{"what": "the reactants' complex", "enthalpy_over_the_free_reactants_at_298_K_kJ_mol": {"ωB97M-V": -133.7, "PW6B95-D3(BJ)": -134.8, "PBE0-D3(BJ)": -142.3, "r²SCAN-D4": -140.4, "range": "8.6 kJ/mol, 6% of their mean size", "signs": "agree"}, "entropy_at_298_K_J_mol_K": -181.6, "parting": ["C–I 2.14 Å, order 0.99"], "forming": ["Ir–C 3.63 Å, order 0.02", "Ir–I 2.56 Å, order 0.65"], "charge_on_the_first_reactants_atoms_e": -0.24}]}], "rates": {"°C": [100, 200, 300, 400], "log10_rate_constant_cm3_per_molecule_and_s": {"ωB97M-V": [-9.9, -11.0, -11.8, -12.4], "PW6B95-D3(BJ)": [-9.7, -10.2, -11.1, -11.8], "PBE0-D3(BJ)": [-9.7, -9.8, -10.5, -11.3], "r²SCAN-D4": [-9.7, -9.6, -10.0, -10.7], "range": [0.2, 1.4, 1.8, 1.7]}, "ωB97M-V_log10_chance_per_collision": [-0.3, -1.4, -2.3, -2.9], "ωB97M-V_limited_at_300_°C_by": "a saddle", "ωB97M-V_tunnelling_factor_at_the_highest_saddle": [1.0, 1.0, 1.0, 1.0]}, "doubts": ["A single product has to lose its energy in collisions, so at a reactor's low pressure the rate can be far lower, or the product may fall apart in another way.", "Only side-on paths were sought, and none by attack on the carbon's back or by radicals.", "Some of these results are doubtful; see the notes after them."], "notes_on_the_results": {"doubts": ["Its highest saddle lies below the free reactants in electronic energy, where transition-state theory overstates the rate. No barrier was sought on the way into the complex before it."]}, "run_times": ["search over shapes, conformers and spins, with the learned potential OrbMol-v2, 2 runs (8 to 18 atoms): 19 to 98 s each on 4 vCPUs (AMD EPYC).", "ωB97X-D3(BJ) relaxations and vibrations, and single points in four functionals, in PySCF (18 atoms): 2,534 s on 8 vCPUs (AMD EPYC).", "ωB97X-D3(BJ) relaxations and vibrations, and single points in four functionals, in PySCF (8 atoms): 100 s on 4 vCPUs (AMD EPYC).", "search over shapes, conformers and spins, with the learned potential OrbMol-v2 (26 atoms): 165 s on 16 vCPUs (AMD EPYC).", "ωB97X-D3(BJ) relaxations and vibrations, and single points in four functionals, in PySCF (26 atoms): 5,131 s on 16 vCPUs (AMD EPYC).", "search for a reaction's path, with the learned potential OrbMol-v2, 2 runs (26 atoms): 1,140 to 1,375 s each on 16 vCPUs (AMD EPYC).", "ωB97X-D3(BJ) saddle search and vibrations, and single points in four functionals, in PySCF (26 atoms): 8,088 s on 16 vCPUs (Intel Xeon).", "ωB97X-D3(BJ) relaxation of a complex, its vibrations, and single points in four functionals, in PySCF (26 atoms): 3,379 s on 16 vCPUs (AMD EPYC)."]}